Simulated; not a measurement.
{"property": "segregation of a dopant, solute or vacancy to a planar fault", "host": "TiSi2", "host_structure": "C54", "fault": "stacking fault on (0 0 1), with a shift of 1/4[1 1 0]", "guest": "Pd on a site of Ti", "series": ["Guests on sites of Ti at the stacking fault on (0 0 1), with a shift of 1/4[1 1 0] in C54 TiSi2"], "definition": "A segregation energy is that of the cell with the guest at a site, less that with it at the reference, 11.8 Å from the fault's middle. A negative one means that the fault binds the guest.", "method": "r²SCAN, with plane waves and PAW, in a fixed periodic cell of 108 sites, in which the faults lie 26 Å apart and the guest 8.2 Å from its images. The learned potential PET-MAD, which knows no charge, relaxed 15 starts, with the guest or its neighbours pushed off each site. r²SCAN relaxed every atom, from each ideal site, keeping each start's symmetry. The plane waves faded out smoothly about a cutoff of 390 eV, with Gaussian smearing of 0.2 eV, and energies are taken to zero width. It was relaxed on 3×3×1 k-points, and its energy is on 9×9×2. The DFT code's search for lower electronic states ran on each final structure, on the coarser mesh, and included magnetic ones. PBEsol and RPBE repeated the main sites as single points on r²SCAN's structures, at 360 and 360 eV. The structures were scaled by 0.996 for PBEsol and 1.011 for RPBE, which brings the pure host to that functional's own volume. There is no spin–orbit coupling, and no vibration or temperature. Neighbours are listed out to 3.07 Å, or to 1.22 times the nearest one's distance if that is more.", "known_errors": "These segregation energies haven't been checked against measurements. Wider or longer cells, or denser k-meshes, moved the energies of ten substitutional solutes in nonmagnetic elemental metals by 0.005 eV (5%) on average, and at most by 0.02. Larger cells weren't tried in compounds. A search with three times the starts and no symmetry changed one of 13 cases drawn at random, none of them an interstitial, by over 0.01 eV. That was Ni in TiN, by 0.06, which can leave its site in several directions. A metal's expansion is an estimate, corrected by the finer mesh's stress and a guessed stiffness, and can differ by 0.05 Å from its relaxed structure's.", "segregation_energy_on_the_site_nearest_the_fault's_middle_eV": {"r2SCAN": -0.228, "PBEsol": -0.232, "RPBE": -0.207}, "agreement": "The methods agree on the sign. They span 0.025, or 11% of their mean size.", "sites": [{"height_ang": 1.09, "segregation_energy_eV": {"r2SCAN": -0.228, "PBEsol": -0.232, "RPBE": -0.207}, "r2SCAN": {"without_the_guest": {"neighbours_ang": "2 Si at 2.551, 2 Si at 2.574, 2 Si at 2.710, 2 Si at 2.740, 2 Si at 2.804", "bader_charge_e": 1.25}, "neighbours_ang": "3 Si at 2.590, 1 Si at 2.594, 1 Si at 2.785, 1 Si at 2.790, 2 Si at 2.820, 2 Si at 2.898", "move_off_the_site_ang": 0.03, "bader_charge_e": -0.6, "segregation_on_the_coarser_mesh_eV": -0.279}}, {"height_ang": 3.2, "segregation_energy_eV": {"r2SCAN": -0.14, "PBEsol": -0.139, "RPBE": -0.129}, "r2SCAN": {"without_the_guest": {"neighbours_ang": "2 Si at 2.562, 2 Si at 2.569, 2 Si at 2.720, 2 Si at 2.759, 2 Si at 2.775", "bader_charge_e": 1.25}, "neighbours_ang": "2 Si at 2.573, 2 Si at 2.611, 2 Si at 2.792, 2 Si at 2.838, 2 Si at 2.868", "move_off_the_site_ang": 0.02, "bader_charge_e": -0.59, "segregation_on_the_coarser_mesh_eV": -0.174}}, {"height_ang": 5.37, "segregation_energy_eV": {"r2SCAN": -0.198}, "r2SCAN": {"without_the_guest": {"neighbours_ang": "2 Si at 2.537, 2 Si at 2.558, 2 Si at 2.727, 2 Si at 2.740, 2 Si at 2.786", "bader_charge_e": 1.25}, "neighbours_ang": "2 Si at 2.574, 2 Si at 2.583, 2 Si at 2.799, 2 Si at 2.812, 2 Si at 2.878", "move_off_the_site_ang": 0.02, "bader_charge_e": -0.61, "segregation_on_the_coarser_mesh_eV": -0.241}}, {"height_ang": 9.62, "segregation_energy_eV": {"r2SCAN": -0.01}, "r2SCAN": {"without_the_guest": {"neighbours_ang": "4 Si at 2.545, 4 Si at 2.739, 2 Si at 2.775", "bader_charge_e": 1.25}, "neighbours_ang": "2 Si at 2.568, 2 Si at 2.580, 4 Si at 2.808, 2 Si at 2.868", "move_off_the_site_ang": 0.01, "bader_charge_e": -0.6, "segregation_on_the_coarser_mesh_eV": -0.006}}, {"height_ang": 11.75, "role": "the reference", "stands_at_eV": 0.0, "r2SCAN": {"without_the_guest": {"neighbours_ang": "4 Si at 2.546, 4 Si at 2.738, 2 Si at 2.777", "bader_charge_e": 1.25}, "neighbours_ang": "2 Si at 2.572, 2 Si at 2.579, 4 Si at 2.808, 2 Si at 2.867", "move_off_the_site_ang": 0.01, "bader_charge_e": -0.6}}], "relaxation_volume_at_the_reference_from_the_cell's_pressure_r2SCAN_ang3": -0.4, "clean_fault_r2SCAN": {"energy_mJ_per_m2": 186, "expansion_along_the_normal_ang": 0.08, "volume_for_each_site_ang3": 14.01}, "perfect_crystal_r2SCAN": {"space_group": "Fddd (70)", "unstrained_cell_to_which_the_indices_refer": {"a_ang": 8.228, "b_ang": 4.778, "c_ang": 8.523, "alpha": 90.0, "beta": 90.0, "gamma": 90.0}, "bulk_modulus_at_fixed_shape_and_sites_GPa": 151}, "structures_r2SCAN": {"about": "The atoms are those nearest the guest, in Å from it, with z along the fault's normal.", "cell_ang": [[7.115, 4.132, 0.0], [-7.157, 4.132, 0.0], [-1.179, -2.066, 25.653]], "at_a_height_of_1.09_ang": ["Pd 0.000 0.000 0.000", "Si -1.169 -0.789 -2.170", "Si 1.177 0.783 -2.170", "Si 1.279 -0.661 2.155", "Si -1.279 0.664 2.158", "Si -2.409 1.399 -0.025", "Si 2.414 -1.398 -0.027", "Si -2.450 -1.393 0.012", "Si 2.452 1.395 0.015", "Si -0.036 2.897 0.006", "Si 0.038 -2.899 0.009", "Ti 1.195 2.065 2.147", "Ti -1.194 -2.067 2.146", "Ti -1.186 2.075 -2.176", "Ti 1.198 -2.084 -2.175", "Si 1.192 3.361 -2.148", "Si -3.511 -0.673 2.147", "Si 3.512 0.676 2.146", "Si 1.172 -3.430 2.152", "Si -3.591 0.700 -2.162", "Si 3.603 -0.708 -2.162", "Si 1.138 0.671 4.297", "Si -1.134 -0.673 4.297", "Si 0.036 1.381 -4.312", "Si -0.022 -1.388 -4.311", "Ti 3.579 -2.068 2.110", "Ti 3.563 2.061 -2.155"], "at_the_reference": ["Pd 0.000 0.000 0.000", "Si -0.062 -1.429 2.137", "Si 0.058 1.430 2.137", "Si 1.273 -0.656 -2.143", "Si -1.276 0.658 -2.143", "Si 2.420 -1.421 0.029", "Si 0.032 -2.807 -0.031", "Si -0.038 2.810 -0.031", "Si -2.424 1.421 0.029", "Si 2.479 1.441 -0.001", "Si -2.481 -1.438 -0.001", "Ti -1.195 -2.060 -2.140", "Ti 2.384 0.016 2.140", "Ti 1.193 2.065 -2.139", "Ti -2.386 -0.014 2.139", "Si -2.310 -2.720 2.128", "Si 3.503 0.659 -2.136", "Si -3.507 -0.657 -2.134", "Si 2.406 -2.752 2.138", "Si -1.200 3.455 -2.145", "Si 1.150 0.663 4.270", "Si 1.141 0.675 -4.273", "Si -1.154 -0.665 4.271", "Si -1.147 -0.668 -4.274", "Ti 0.020 -4.131 2.101", "Ti -3.579 2.069 -2.101"]}, "run_times": ["r²SCAN relaxation of the perfect crystal, in the DFT code (6 atoms): 77 s on 8 vCPUs (AMD EPYC).", "a search of a boundary's structures on the learned potential PET-MAD (36 atoms): 45 s on 16 vCPUs (AMD EPYC).", "r²SCAN relaxation of a fault, with single points of it and of the perfect crystal, in the DFT code (36 atoms): 435 s on 16 vCPUs (AMD EPYC).", "a search of a guest's sites and forms on the learned potential PET-MAD (108 atoms): 37 s on 16 vCPUs (AMD EPYC).", "r²SCAN runs of the wide cell without a guest, in the DFT code, 2 runs (108 atoms): 273 to 1,003 s each on 16 vCPUs (AMD EPYC, Intel Xeon).", "r²SCAN relaxation and single point of a guest at one site, in the DFT code, 5 runs (108 atoms): 1,512 to 2,704 s each on 16 vCPUs (Intel Xeon).", "PBEsol search for the perfect crystal's volume, in the DFT code (6 atoms): 32 s on 8 vCPUs (AMD EPYC).", "PBEsol single points on r²SCAN's structures, in the DFT code, 3 runs (108 atoms): 458 to 711 s each on 16 vCPUs (Intel Xeon, Intel Xeon 6975P-C).", "RPBE search for the perfect crystal's volume, in the DFT code (6 atoms): 28 s on 8 vCPUs (AMD EPYC).", "RPBE single points on r²SCAN's structures, in the DFT code, 3 runs (108 atoms): 287 to 791 s each on 16 vCPUs (AMD EPYC, Intel Xeon, Intel Xeon Platinum 8488C)."]}